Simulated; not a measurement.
{"material": "Fm-3m HfN(100) on Ia-3 In₂O₃(100)", "family": "metals on semiconductors and insulators", "design": {"substrate": "In2O3", "film": "HfN", "fit": 1}, "method": "One abrupt interface between two stoichiometric slabs in vacuum, at 0 K, with the film strained to the substrate. Indices are on the axes of each space group's standard setting. Each crystal was relaxed beforehand in r²SCAN+rVV10 in VASP. The learned potential PET-MAD ranked its faces and endings, and with D3 chose the arrangement, and but for magnetic metals and some other magnets set the film's thinning and inner displacements and each slab's far face, which DFT holds as they are. r²SCAN+rVV10 in our DFT code (PAW, 480 eV, dipole correction) relaxed up to 6 Å on each side of the interface, and the same atoms of each slab alone, for up to three pairs of endings. The values are those of the pair with the highest work of separation less the cost of its two cuts, which is the potential's less what the bare slabs gain in DFT. That pair's bare substrate is then looked up in a table, made once beforehand, of the slabs that this library's calculations relaxed for the same cut of that face. The lowest in the same cell and on the same k-mesh is taken, unless one on another mesh, or in a smaller cell that tiles this one, is clearly lower. Any with more paired anions is passed over. The table's slab is run as it stands, in this cell and on this k-mesh, and here it's 0.41 J/m² lower than the search's own. So the work of separation, the substrate's bare levels and the dipole are that slab's. The bare film is the search's own, and may not be its lowest. The field that carries the joined cell's band edges to the interface is still fitted with the search's own slab. Band edges are those of the unstrained bulk crystals in HSE06, plus any spin–orbit shift, lined up by the atoms' potentials in each slab's middle, and followed to the interface along any field there. The spin–orbit shifts of In₂O₃ are from r²SCAN in VASP.", "check_against_measurements": {"summary": "The barriers were compared with published measurements on 249 pairs, whatever face was measured and with a pair's two barriers related by its measured gap, and were 0.45 eV off for electrons and 0.53 for holes (root mean square), with the largest misses on wide gaps. Their differences between two substrates under one metal beat predicting none, though for electrons only narrowly without the gaps of over 5 eV, but those between two metals on one substrate didn't: they were 0.44 eV off against 0.38, though 70% of those measured at 0.2 eV or more had the right sign. The works were compared with those of 62 pairs, mostly from liquid drops on ceramics or glass and then raised by 28% (the median by which the solid metals' calculated surface energies exceed their liquids' measured surface tensions), and were 0.76 J/m² too high on average, most of all on nitrides, SiC and diamond, and their differences were worse than predicting none (1.04 against 0.54 J/m²). The dipole is unchecked. Where two metals' barriers were calculated to differ by 0.65 eV or more, the measured difference was typically a third of that, so a ranking of metals is the calculation's, and may not hold in real contacts. The 25 electron barriers that were calculated at 0.6 eV or less, with 1.5 eV or more for holes, were 0.5 eV too low on average. About a fifth of the library was added after this comparison: most of its magnets, ordered alloys and semimetals, every crystal of over 24 atoms, and those with Pr, Nd or a noble gas. Eleven electron barriers with those metals, seven of them Cr's, were then 0.77 eV off, or 0.43 without Cr on BN, which was 2.2 eV too low. Three more were stopped unfinished.", "properties": {"electron barrier": {"bar": "missed, with an error in a change of substrate of 0.63 eV, against a bar of 0.40 and 1.31 for predicting no change", "least_change_taken_as_resolved": "0.65 eV"}, "hole barrier": {"bar": "missed, with an error in a change of substrate of 0.80 eV, against a bar of 0.40 and 1.71 for predicting no change", "least_change_taken_as_resolved": "0.8 eV"}}, "failed": {"a barrier's change between two metals on one substrate": "an error of 0.44 eV, against a bar of 0.40 and 0.38 for predicting no change", "work of separation": "an error in a change of 1.04 J/m², against a bar of 0.45 and 0.54 for predicting no change"}}, "known_limit": "Against measurements of liquid metals on crystals with a gap, this method's works of separation did worse than predicting no change. They are those of ideal, clean faces, and can be many times the measured ones, above all on diamond, SiC and nitrides.", "warnings": ["Only those faces of In₂O₃ that have small cells were tried, so it may have one of lower energy.", "Nothing tests how far the two crystals would react in time, or whether this interface could be grown. Other faces, endings or oxygen contents can give very different values."], "caution": "Some of these results are doubtful; see the notes after them.", "substrate": {"formula": "In2O3", "space_group": "Ia-3", "lattice_lengths_A": [10.15, 10.15, 10.15], "face": "(100)", "cells_in_the_ending": 1, "outer_planes_before_relaxing": "O, In₂ at 1.2 Å, In₂ at 1.5 Å, O₇ at 2.4 Å (the cut goes through a plane of O₈, and leaves it partly filled, with O)", "on_the_relaxed_bare_face": "each element's outermost atom lies at a depth of 0.0 Å for O and 1.2 Å for In", "hse06_gap_eV": 2.6, "r2scan_rvv10_gap_without_spin_orbit_coupling_eV": 1.61, "spin_orbit_coupling_included": true, "bare_ionisation_energy_eV": 8.23, "bare_electron_affinity_eV": 5.63}, "film": {"formula": "HfN", "space_group": "Fm-3m", "lattice_lengths_A": [4.514, 4.514, 4.514], "face": "(100)", "cells_in_the_ending": 1, "outer_planes_before_relaxing": "HfN, HfN at 2.3 Å", "on_the_relaxed_bare_face": "each element's outermost atom lies at a depth of 0.0 Å for N and 0.2 Å for Hf", "note": "The lattice lengths are the unstrained crystal's, and the bare levels the strained film's.", "bare_work_function_eV": 2.23}, "fit": "10 cells of HfN(100) on 1 of In₂O₃(100), with [021] along [001], in 103.0 Å² and 280 atoms; the film is strained by +0.6% and +0.6% in the plane and +0.1% along its normal", "values": {"electron_barrier_eV": -0.27, "hole_barrier_eV": 2.87, "work_of_separation_J_per_m2": 1.85, "shortest_distance_across_A": 1.86, "interface_dipole_eV": -3.14}, "standard_errors": {"electron_barrier_eV": 0.27, "hole_barrier_eV": 0.27, "interface_dipole_eV": 0.27}, "definitions": {"electron_barrier_eV": "The substrate's conduction edge less the Fermi level.", "hole_barrier_eV": "The Fermi level less the substrate's valence edge.", "work_of_separation_J_per_m2": "The energy to part the interface into two relaxed slabs, with the film still strained.", "shortest_distance_across_A": "The shortest distance between an atom of the substrate and one of the film.", "interface_dipole_eV": "How far joining raises the film's levels against the substrate's, from where a common vacuum level puts them.", "standard_errors": "Rough allowances for tied endings, a field in a slab, charge in r²SCAN's bands or a semimetal's gap on the k-mesh. They aren't statistical, and leave out the method's own error."}, "search": ["the learned potential PET-MAD, with D3's dispersion, relaxed 32 placings of 2 pairs of endings, and has a work of separation of 2.04 J/m² for this one, against its own bare slabs", "In₂O₃ ends, before relaxing and in one cell of its face, in O, In₂ at 1.2 Å, In₂ at 1.5 Å, O₇ at 2.4 Å (the cut goes through a plane of O₈, and leaves it partly filled, with O)", "HfN ends, before relaxing and in one cell of its face, in HfN, HfN at 2.3 Å"], "other_endings": ["with In₂O₃ ending in O₂, In₂ at 1.2 Å, In₂ at 1.5 Å, O₆ at 2.3 Å (the cut goes through a plane of O₈, and leaves it partly filled, with O₂), the search's own cells rank 0.17 J/m² behind in the same DFT, and that pair was taken no further"], "bonding": "shortest distance across 1.86 Å (Hf–O, the film's atom first); contacts within 1.17 times their covalent radii and 0.7 Å of both atoms' shortest: Hf–O 5.8 per nm² at 1.86–2.25 Å, Hf–In 3.9 per nm² at 2.81–3.70 Å", "structure": {"cell_A": [[10.15, 0.0, 0.0], [0.0, 10.15, 0.0], [0.0, 0.0, 50.4]], "symbols": "O In In In In O O O O O O O O O O O In In In In In In In In O O O O O O O O O O O O In In In In In In In In O O O O O O O O O O O O In In In In In In In In O O O O O O O O O O O O In In In In In In In In O O O O O O O O O O O O In In In In In In In In O O O O O O O O O O O O In In In In In In In In O O O O O O O O O O O O In In In In In In In In O O O O O O O O O O O In In In In O Hf N Hf N Hf N Hf N Hf N Hf N Hf N Hf N Hf N Hf N Hf N Hf N Hf N Hf N Hf N Hf N Hf N Hf N Hf N Hf N Hf N Hf N Hf N Hf N Hf N Hf N Hf N Hf N Hf N Hf N Hf N Hf N Hf N Hf N Hf N Hf N Hf N Hf N Hf N Hf N Hf N Hf N Hf N Hf N Hf N Hf N Hf N Hf N Hf N Hf N Hf N Hf N Hf N Hf N Hf N Hf N Hf N Hf N Hf N Hf N", "substrate_atoms": 160, "positions_from_the_learned_potential_A": [[9.06, 6.18, 7.68], [4.91, 7.55, 9.21], [9.81, 7.58, 8.89], [2.46, 0.05, 9.42], [8.01, 5.12, 9.1], [1.59, 8.31, 9.33], [9.25, 3.57, 9.9], [6.76, 7.0, 9.44], [3.76, 1.6, 9.79], [3.71, 6.11, 9.99], [8.89, 9.05, 9.98], [6.85, 0.97, 9.98], [6.5, 4.15, 10.17], [1.1, 1.17, 10.43], [9.12, 6.37, 10.56], [4.01, 9.01, 10.29], [7.69, 7.78, 11.29], [7.72, 2.53, 11.01], [2.57, 2.4, 11.35], [2.56, 7.49, 11.24], [5.23, 0.53, 11.12], [10.04, 4.73, 11.43], [10.08, 9.92, 11.41], [5.19, 5.23, 11.32], [9.01, 1.28, 12.3], [3.97, 3.8, 12.23], [6.16, 8.99, 12.2], [1.17, 6.22, 12.24], [3.58, 1.02, 12.6], [1.59, 8.98, 12.49], [6.66, 6.25, 12.54], [8.54, 3.94, 12.67], [3.91, 6.59, 12.69], [6.3, 1.67, 12.66], [8.94, 8.68, 12.82], [1.24, 3.5, 12.6], [2.58, 5.07, 13.48], [7.54, 0.09, 13.47], [9.78, 2.54, 13.82], [0.34, 7.61, 13.8], [5.43, 7.64, 13.77], [4.77, 2.49, 13.82], [7.59, 5.09, 14.14], [2.55, 10.12, 14.13], [6.28, 3.51, 14.9], [3.87, 8.58, 14.9], [1.2, 1.57, 14.9], [8.95, 6.64, 14.9], [6.64, 9.04, 14.99], [8.58, 1.11, 14.99], [3.51, 3.96, 14.99], [1.57, 6.19, 14.99], [1.11, 8.95, 15.36], [6.19, 6.28, 15.36], [3.96, 1.2, 15.36], [9.04, 3.87, 15.36], [2.54, 2.54, 16.33], [2.54, 7.61, 16.33], [7.61, 7.61, 16.33], [7.61, 2.54, 16.33], [0.0, 5.42, 16.33], [5.08, 9.81, 16.33], [5.08, 4.73, 16.33], [0.0, 0.34, 16.33], [3.96, 6.28, 17.3], [9.04, 8.95, 17.3], [1.11, 3.87, 17.3], [6.19, 1.2, 17.3], [8.58, 6.19, 17.67], [6.64, 3.96, 17.67], [1.57, 1.11, 17.67], [3.51, 9.04, 17.67], [8.95, 1.57, 17.76], [1.2, 6.64, 17.76], [3.87, 3.51, 17.76], [6.28, 8.58, 17.76], [7.61, 0.0, 18.53], [2.54, 5.08, 18.53], [4.73, 7.61, 18.87], [5.42, 2.54, 18.87], [0.34, 2.54, 18.87], [9.81, 7.61, 18.87], [2.54, 0.0, 19.21], [7.61, 5.08, 19.21], [1.2, 8.58, 19.98], [8.95, 3.51, 19.98], [6.28, 6.64, 19.98], [3.87, 1.57, 19.98], [1.57, 3.96, 20.07], [3.51, 6.19, 20.07], [8.58, 9.04, 20.07], [6.64, 1.11, 20.07], [6.19, 3.87, 20.44], [1.11, 1.2, 20.44], [9.04, 6.28, 20.44], [3.96, 8.95, 20.44], [7.61, 7.61, 21.4], [7.61, 2.54, 21.4], [2.54, 2.54, 21.4], [2.54, 7.61, 21.4], [5.08, 0.34, 21.4], [0.0, 4.73, 21.4], [0.0, 9.81, 21.4], [5.08, 5.42, 21.4], [9.04, 1.2, 22.37], [3.96, 3.87, 22.37], [6.19, 8.95, 22.37], [1.11, 6.28, 22.37], [3.51, 1.11, 22.74], [1.57, 9.04, 22.74], [6.64, 6.19, 22.74], [8.58, 3.96, 22.74], [3.87, 6.64, 22.83], [6.28, 1.57, 22.83], [8.95, 8.58, 22.83], [1.2, 3.51, 22.83], [2.54, 5.08, 23.57], [7.61, 0.01, 23.6], [9.83, 2.49, 23.87], [0.36, 7.64, 23.95], [5.4, 7.63, 23.94], [4.72, 2.55, 23.88], [7.58, 5.09, 24.22], [2.58, 10.09, 24.25], [6.26, 3.57, 24.92], [3.9, 8.6, 25.28], [1.18, 1.39, 24.87], [8.93, 6.66, 25.27], [6.67, 8.99, 25.17], [8.56, 1.16, 25.18], [3.43, 3.9, 25.08], [1.65, 6.32, 25.16], [1.16, 8.86, 25.65], [6.12, 6.33, 25.52], [3.98, 1.18, 25.47], [9.07, 3.91, 25.33], [2.4, 2.35, 26.35], [2.62, 7.74, 26.76], [7.47, 7.47, 26.66], [7.64, 2.75, 26.39], [0.11, 5.36, 26.19], [5.23, 9.97, 26.39], [4.95, 4.76, 26.35], [10.02, 0.15, 26.42], [3.68, 6.11, 27.48], [8.67, 8.99, 27.38], [1.2, 3.96, 27.08], [6.45, 1.28, 27.34], [6.58, 4.2, 27.55], [1.04, 1.3, 27.63], [2.75, 8.65, 28.8], [8.94, 0.81, 29.33], [0.9, 5.7, 29.25], [3.86, 3.23, 27.69], [7.19, 7.04, 28.86], [7.25, 9.83, 28.7], [2.57, 4.67, 28.48], [5.65, 2.76, 28.74], [9.84, 2.76, 28.46], [1.51, 3.11, 29.7], [10.08, 2.86, 42.52], [0.95, 4.89, 42.72], [0.94, 4.89, 40.37], [10.08, 2.86, 40.39], [10.08, 2.86, 38.12], [0.94, 4.89, 38.12], [0.94, 4.89, 35.87], [10.08, 2.85, 35.9], [10.08, 2.86, 33.64], [0.93, 4.89, 33.52], [0.91, 4.84, 30.99], [9.95, 2.82, 31.51], [0.95, 9.96, 42.52], [1.96, 1.84, 42.72], [1.96, 1.84, 40.37], [0.94, 9.96, 40.39], [0.94, 9.96, 38.12], [1.95, 1.84, 38.12], [1.96, 1.84, 35.85], [0.94, 9.96, 35.87], [0.98, 9.95, 33.59], [1.95, 1.84, 33.51], [1.96, 1.87, 31.25], [0.98, 9.93, 31.32], [1.96, 6.92, 42.52], [2.98, 8.95, 42.72], [2.97, 8.95, 40.37], [1.96, 6.92, 40.39], [1.95, 6.92, 38.12], [2.97, 8.95, 38.12], [2.97, 8.95, 35.88], [1.96, 6.92, 35.88], [1.97, 6.94, 33.61], [2.98, 8.95, 33.6], [2.92, 8.88, 30.66], [2.01, 6.96, 31.42], [7.04, 1.84, 42.52], [8.05, 3.87, 42.72], [8.05, 3.87, 40.37], [7.03, 1.84, 40.39], [7.03, 1.84, 38.12], [8.05, 3.87, 38.12], [8.05, 3.88, 35.86], [7.03, 1.84, 35.91], [7.03, 1.82, 33.67], [8.04, 3.87, 33.54], [8.0, 3.83, 31.38], [7.05, 1.81, 31.49], [8.05, 8.95, 42.52], [9.07, 0.83, 42.72], [9.06, 0.83, 40.37], [8.05, 8.95, 40.39], [8.05, 8.95, 38.12], [9.06, 0.83, 38.12], [9.06, 0.82, 35.88], [8.05, 8.94, 35.87], [8.03, 8.9, 33.6], [9.07, 0.8, 33.6], [9.05, 0.79, 31.23], [8.08, 8.86, 31.38], [9.07, 5.9, 42.52], [10.08, 7.93, 42.72], [10.08, 7.93, 40.37], [9.06, 5.9, 40.39], [9.06, 5.9, 38.12], [10.08, 7.93, 38.12], [10.08, 7.93, 35.84], [9.06, 5.9, 35.87], [9.05, 5.89, 33.59], [10.08, 7.93, 33.53], [10.11, 7.89, 31.4], [9.04, 5.89, 31.36], [3.99, 0.83, 42.52], [5.01, 2.86, 42.72], [5.0, 2.86, 40.37], [3.99, 0.83, 40.39], [3.98, 0.83, 38.12], [5.0, 2.86, 38.12], [5.0, 2.85, 35.87], [3.98, 0.82, 35.88], [3.96, 0.8, 33.61], [5.01, 2.86, 33.62], [5.0, 2.87, 31.46], [3.95, 0.82, 31.29], [5.01, 7.93, 42.52], [6.02, 9.96, 42.72], [6.02, 9.96, 40.37], [5.0, 7.93, 40.39], [5.0, 7.93, 38.12], [6.02, 9.96, 38.12], [6.01, 9.95, 35.85], [5.0, 7.93, 35.86], [5.0, 7.95, 33.59], [6.01, 9.95, 33.54], [5.93, 9.99, 31.37], [4.99, 7.94, 31.28], [6.02, 4.89, 42.52], [7.04, 6.92, 42.72], [7.03, 6.92, 40.37], [6.02, 4.89, 40.39], [6.02, 4.89, 38.12], [7.03, 6.92, 38.12], [7.03, 6.92, 35.88], [6.02, 4.89, 35.89], [6.04, 4.93, 33.63], [7.03, 6.92, 33.59], [7.06, 6.93, 30.74], [6.03, 4.94, 31.36], [2.98, 3.87, 42.52], [3.99, 5.9, 42.72], [3.99, 5.9, 40.37], [2.97, 3.87, 40.39], [2.97, 3.87, 38.12], [3.98, 5.9, 38.12], [3.99, 5.91, 35.85], [2.97, 3.87, 35.9], [2.94, 3.88, 33.65], [4.0, 5.92, 33.57], [4.03, 5.94, 31.47], [3.08, 3.95, 31.46]], "relaxed_positions_A": [[9.06, 6.18, 7.68], [4.91, 7.55, 9.21], [9.81, 7.58, 8.89], [2.46, 0.05, 9.42], [8.01, 5.12, 9.1], [1.59, 8.31, 9.33], [9.25, 3.57, 9.9], [6.76, 7.0, 9.44], [3.76, 1.6, 9.79], [3.71, 6.11, 9.99], [8.89, 9.05, 9.98], [6.85, 0.97, 9.98], [6.5, 4.15, 10.17], [1.1, 1.17, 10.43], [9.12, 6.37, 10.56], [4.01, 9.01, 10.29], [7.69, 7.78, 11.29], [7.72, 2.53, 11.01], [2.57, 2.4, 11.35], [2.56, 7.49, 11.24], [5.23, 0.53, 11.12], [10.04, 4.73, 11.43], [10.08, 9.92, 11.41], [5.19, 5.23, 11.32], [9.01, 1.28, 12.3], [3.97, 3.8, 12.23], [6.16, 8.99, 12.2], [1.17, 6.22, 12.24], [3.58, 1.02, 12.6], [1.59, 8.98, 12.49], [6.66, 6.25, 12.54], [8.54, 3.94, 12.67], [3.91, 6.59, 12.69], [6.3, 1.67, 12.66], [8.94, 8.68, 12.82], [1.24, 3.5, 12.6], [2.58, 5.07, 13.48], [7.54, 0.09, 13.47], [9.78, 2.54, 13.82], [0.34, 7.61, 13.8], [5.43, 7.64, 13.77], [4.77, 2.49, 13.82], [7.59, 5.09, 14.14], [2.55, 10.12, 14.13], [6.28, 3.51, 14.9], [3.87, 8.58, 14.9], [1.2, 1.57, 14.9], [8.95, 6.64, 14.9], [6.64, 9.04, 14.99], [8.58, 1.11, 14.99], [3.51, 3.96, 14.99], [1.57, 6.19, 14.99], [1.11, 8.95, 15.36], [6.19, 6.28, 15.36], [3.96, 1.2, 15.36], [9.04, 3.87, 15.36], [2.54, 2.54, 16.33], [2.54, 7.61, 16.33], [7.61, 7.61, 16.33], [7.61, 2.54, 16.33], [0.0, 5.42, 16.33], [5.08, 9.81, 16.33], [5.08, 4.73, 16.33], [0.0, 0.34, 16.33], [3.96, 6.28, 17.3], [9.04, 8.95, 17.3], [1.11, 3.87, 17.3], [6.19, 1.2, 17.3], [8.58, 6.19, 17.67], [6.64, 3.96, 17.67], [1.57, 1.11, 17.67], [3.51, 9.04, 17.67], [8.95, 1.57, 17.76], [1.2, 6.64, 17.76], [3.87, 3.51, 17.76], [6.28, 8.58, 17.76], [7.61, 0.0, 18.53], [2.54, 5.08, 18.53], [4.73, 7.61, 18.87], [5.42, 2.54, 18.87], [0.34, 2.54, 18.87], [9.81, 7.61, 18.87], [2.54, 0.0, 19.21], [7.61, 5.08, 19.21], [1.2, 8.58, 19.98], [8.95, 3.51, 19.98], [6.28, 6.64, 19.98], [3.87, 1.57, 19.98], [1.57, 3.96, 20.07], [3.51, 6.19, 20.07], [8.58, 9.04, 20.07], [6.64, 1.11, 20.07], [6.19, 3.87, 20.44], [1.11, 1.2, 20.44], [9.04, 6.28, 20.44], [3.96, 8.95, 20.44], [7.61, 7.61, 21.4], [7.61, 2.54, 21.4], [2.54, 2.54, 21.4], [2.54, 7.61, 21.4], [5.08, 0.34, 21.4], [0.0, 4.73, 21.4], [0.0, 9.81, 21.4], [5.08, 5.42, 21.4], [9.04, 1.2, 22.37], [3.96, 3.87, 22.37], [6.19, 8.95, 22.37], [1.11, 6.28, 22.37], [3.51, 1.11, 22.74], [1.57, 9.04, 22.74], [6.64, 6.19, 22.74], [8.58, 3.96, 22.74], [3.87, 6.64, 22.83], [6.28, 1.57, 22.83], [8.95, 8.58, 22.83], [1.2, 3.51, 22.83], [2.54, 5.09, 23.59], [7.6, 0.01, 23.62], [9.83, 2.49, 23.89], [0.36, 7.65, 23.98], [5.39, 7.64, 23.94], [4.72, 2.53, 23.91], [7.58, 5.11, 24.24], [2.59, 10.08, 24.26], [6.25, 3.57, 24.91], [3.84, 8.54, 25.12], [1.18, 1.39, 24.87], [8.9, 6.69, 25.3], [6.63, 9.01, 25.14], [8.58, 1.16, 25.19], [3.44, 3.9, 25.08], [1.63, 6.3, 25.16], [1.15, 8.85, 25.68], [6.12, 6.32, 25.52], [4.0, 1.14, 25.48], [9.06, 3.92, 25.35], [2.43, 2.34, 26.34], [2.69, 7.79, 26.77], [7.41, 7.54, 26.67], [7.61, 2.73, 26.37], [0.09, 5.39, 26.22], [5.15, 9.84, 26.51], [4.96, 4.76, 26.38], [10.01, 0.14, 26.46], [3.69, 6.13, 27.5], [8.63, 9.04, 27.42], [1.18, 3.96, 27.08], [6.45, 1.27, 27.35], [6.59, 4.15, 27.58], [1.08, 1.29, 27.64], [2.73, 8.64, 28.89], [9.03, 0.88, 29.35], [0.93, 5.72, 29.29], [3.85, 3.25, 27.68], [7.21, 7.03, 28.91], [7.24, 9.9, 28.75], [2.56, 4.68, 28.46], [5.61, 2.69, 28.73], [9.91, 2.77, 28.47], [1.55, 3.13, 29.73], [10.1, 2.87, 42.57], [0.97, 4.9, 42.76], [0.96, 4.9, 40.41], [10.1, 2.87, 40.44], [10.1, 2.87, 38.17], [0.96, 4.9, 38.17], [0.96, 4.9, 35.9], [10.1, 2.86, 35.96], [10.1, 2.88, 33.69], [0.95, 4.91, 33.57], [0.94, 4.86, 31.02], [9.97, 2.84, 31.56], [0.97, 9.98, 42.57], [1.98, 1.86, 42.76], [1.98, 1.86, 40.41], [0.96, 9.98, 40.44], [0.96, 9.98, 38.17], [1.98, 1.86, 38.17], [1.98, 1.86, 35.85], [0.96, 9.97, 35.94], [0.99, 9.98, 33.66], [1.97, 1.86, 33.54], [1.97, 1.88, 31.29], [0.99, 9.96, 31.4], [1.98, 6.93, 42.57], [3.0, 8.96, 42.76], [2.99, 8.96, 40.41], [1.98, 6.93, 40.44], [1.98, 6.93, 38.17], [2.99, 8.96, 38.17], [2.98, 8.98, 35.92], [1.98, 6.94, 35.96], [1.99, 6.95, 33.67], [2.99, 8.96, 33.67], [2.93, 8.91, 30.73], [2.02, 6.98, 31.49], [7.06, 1.86, 42.57], [8.07, 3.89, 42.76], [8.07, 3.89, 40.41], [7.05, 1.86, 40.44], [7.05, 1.86, 38.17], [8.07, 3.89, 38.17], [8.07, 3.9, 35.86], [7.06, 1.85, 35.97], [7.04, 1.83, 33.71], [8.05, 3.89, 33.58], [8.03, 3.88, 31.45], [7.06, 1.86, 31.54], [8.07, 8.96, 42.57], [9.09, 0.84, 42.76], [9.08, 0.84, 40.41], [8.07, 8.96, 40.44], [8.07, 8.96, 38.17], [9.08, 0.84, 38.17], [9.09, 0.84, 35.9], [8.07, 8.96, 35.94], [8.04, 8.92, 33.65], [9.08, 0.81, 33.64], [9.06, 0.82, 31.25], [8.11, 8.87, 31.47], [9.09, 5.92, 42.57], [10.1, 7.95, 42.76], [10.1, 7.95, 40.41], [9.08, 5.92, 40.44], [9.08, 5.92, 38.17], [10.1, 7.95, 38.17], [10.1, 7.94, 35.84], [9.08, 5.92, 35.95], [9.08, 5.91, 33.67], [10.1, 7.95, 33.56], [10.12, 7.91, 31.45], [9.07, 5.91, 31.42], [4.01, 0.84, 42.57], [5.03, 2.87, 42.76], [5.02, 2.87, 40.41], [4.01, 0.84, 40.44], [4.01, 0.84, 38.17], [5.02, 2.87, 38.17], [5.02, 2.87, 35.88], [4.0, 0.83, 35.96], [3.97, 0.82, 33.68], [5.02, 2.88, 33.63], [5.02, 2.9, 31.47], [3.96, 0.83, 31.37], [5.03, 7.95, 42.57], [6.04, 9.98, 42.76], [6.04, 9.98, 40.41], [5.02, 7.95, 40.44], [5.02, 7.95, 38.17], [6.04, 9.98, 38.17], [6.03, 9.97, 35.85], [5.02, 7.95, 35.94], [5.02, 7.98, 33.67], [6.04, 9.98, 33.59], [5.96, 9.98, 31.41], [5.01, 7.96, 31.36], [6.04, 4.9, 42.57], [7.06, 6.93, 42.76], [7.05, 6.93, 40.41], [6.04, 4.9, 40.44], [6.04, 4.9, 38.17], [7.05, 6.93, 38.17], [7.05, 6.93, 35.92], [6.04, 4.91, 35.96], [6.06, 4.95, 33.7], [7.05, 6.94, 33.66], [7.08, 6.96, 30.77], [6.05, 4.96, 31.42], [3.0, 3.89, 42.57], [4.01, 5.92, 42.76], [4.01, 5.92, 40.41], [2.99, 3.89, 40.44], [2.99, 3.89, 38.17], [4.01, 5.92, 38.17], [4.01, 5.92, 35.85], [2.99, 3.89, 35.96], [2.96, 3.9, 33.7], [4.02, 5.93, 33.61], [4.05, 5.97, 31.52], [3.1, 3.97, 31.53]], "largest_force_eV_per_A": 0.063}, "notes_on_the_results": {"warnings": ["Alone, the slab of In₂O₃ has states deep in its gap, as a face that isn't fully reconstructed does. Its bare levels, the dipole and the work may therefore be far from a real surface's, and so may the line-up where the crystals hardly bond.", "The Fermi level has reached r²SCAN's own conduction band, whose carriers hold it back, so the barriers are less sure. The edges are read just behind the relaxed atoms.", "A negative barrier's size isn't reliable, since the edges were corrected after the charge had settled, and the k-mesh misses the band's extremum. It means that there is little or no barrier, and that the other is about the gap.", "The joined cell has rearranged, moving an atom of O in In₂O₃ by 2.1 Å, and another search could end elsewhere.", "The crystals have begun to react or mix, and the values include that. These atoms have lost at least half of their shortest bonds to their own crystal, and are bonded to the other: 4 O of In₂O₃ (from In to Hf).", "Alone, the slab of In₂O₃ has rearranged, moving an atom of O by 2.9 Å. Its bare levels are that slab's, and the work is measured against it.", "The method joins the film to the table's slab again only where under 0.5 J/m² of work is left, so this joined cell is the search's own, and may not be the lowest. A lower one would have a higher work, and could have another line-up and dipole.", "The comparison with measurements had each search's own bare slabs and joined cell, so it doesn't test a work that is found this way."]}, "run_times": ["structure search with the learned potential PET-MAD and D3 (280 atoms): 845 s on 16 vCPUs (AMD EPYC).", "r²SCAN+rVV10 potentials and edges of a bulk crystal in our DFT code (40 atoms): 42 s on 16 vCPUs (Intel Xeon).", "HSE06 band edges of a bulk crystal in our DFT code (40 atoms): 15 s on 60 vCPUs (AMD EPYC).", "r²SCAN+rVV10 relaxation of a slab in our DFT code, 6 runs (120 to 280 atoms): 135 to 3,775 s each on 16 vCPUs (AMD EPYC, Intel Xeon).", "r²SCAN+rVV10 single point of a slab in our DFT code, 2 runs (280 atoms): 785 to 837 s each on 60 vCPUs (AMD EPYC).", "r²SCAN+rVV10 single point of a slab in our DFT code, 3 runs (120 to 160 atoms): 237 to 328 s each on 16 vCPUs (AMD EPYC, Intel Xeon).", "r²SCAN+rVV10 single point of the table's slab in our DFT code (160 atoms): 214 s on 16 vCPUs (AMD EPYC).", "HSE06 band edges of In₂O₃, at listed points and over the zone, in our DFT code (40 atoms): 23 s on 16 vCPUs (Intel Xeon)."]}